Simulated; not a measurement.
{"series": "Local modes of N_i in wurtzite ZnO, by charge", "what_changes": "the charge", "about": "These values are gathered from the members' own records, and the series may have further members that aren't given here. A pair of members is compared in the methods that have both. The methods disagree on it if two put it in opposite orders, each by more than any stated margin, and it's otherwise too close to tell if one is within that margin. Signs are counted likewise. A percentage is null where the mean size is within the margin. Agreement between methods doesn't show that they're right.", "quantities": [{"quantity": "the harmonic wavenumber of the highest local vibrational mode of the defect's light atoms and their neighbours, in cm⁻¹", "methods_and_checks": ["Plane-wave PAW DFT in VASP, by finite displacements, in cells of 64 to 224 sites. Each method relaxes the defect itself, on one fixed lattice. A mode counts as local only outside the host's phonon bands, so a defect with none may still vibrate faster than one whose mode lies in a gap between them. Another method's value is for the mode that is highest in r²SCAN, though it may not be that method's own highest. It's r²SCAN's value times their ratio, which may be from a smaller cell or fewer k-points. A small v is a vacancy. For modes of heavier atoms, r²SCAN passed a check against 45 measured lines in semiconductors, with none in an oxide. It found no mode for one. Its harmonic values of the rest were 2.0% off on average and 9% at worst, and its changes between defects in one host were 8% off, with the right sign in 269 of the 270 that were over 3%. HSE06 was about 2% off, and PBEsol and RPBE 3 to 4% too low."], "members": [{"member": "0", "note": "In r²SCAN it lies 89% above the host's phonon bands. The light atom with the largest share is N (55%), which is nearest to O at 1.37 Å and Zn at 1.93 Å.", "r²SCAN": 1102.0, "HSE06": 1196.0, "PBEsol": 1106.0, "RPBE": 1095.0}, {"member": "+1", "note": "In r²SCAN it lies 143% above the host's phonon bands. The light atom with the largest share is N (53%), which is nearest to O at 1.26 Å and Zn at 2.04 Å.", "r²SCAN": 1420.0, "HSE06": 1557.0, "PBEsol": 1391.0, "RPBE": 1381.0}], "agreement": {"margin": 10.0, "all methods": {"on_each_member's_sign": {"agree": 2, "disagree": 0}, "on_each_pair's_order": {"agree": 1, "disagree": 0}}, "HSE06 against r²SCAN": {"on_each_member's_sign": {"agree": 2, "disagree": 0}, "on_each_pair's_order": {"agree": 1, "disagree": 0}, "mean_difference": 116.0, "mean_absolute_difference_as_percent_of_the_mean_size": 9.2, "mean_absolute_difference_in_changes_between_members_as_percent_of_their_mean_size": 13.5}, "PBEsol against r²SCAN": {"on_each_member's_sign": {"agree": 2, "disagree": 0}, "on_each_pair's_order": {"agree": 1, "disagree": 0}, "mean_difference": -12.5, "mean_absolute_difference_as_percent_of_the_mean_size": 1.3, "mean_absolute_difference_in_changes_between_members_as_percent_of_their_mean_size": 10.4}, "RPBE against r²SCAN": {"on_each_member's_sign": {"agree": 2, "disagree": 0}, "on_each_pair's_order": {"agree": 1, "disagree": 0}, "mean_difference": -23.0, "mean_absolute_difference_as_percent_of_the_mean_size": 1.8, "mean_absolute_difference_in_changes_between_members_as_percent_of_their_mean_size": 10.1}}}]}